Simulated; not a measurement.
{"series": "Adsorption of the hydrides of C, N, O and F on bare wurtzite ZnO(10-10)", "what_changes": "the element", "about": "These values are gathered from the members' own records, and the series may have further members that aren't given here. A pair of members is compared in the methods that have both. The methods disagree on it if two put it in opposite orders, each by more than any stated margin, and it's otherwise too close to tell if one is within that margin. Signs are counted likewise. A percentage is null where the mean size is within the margin. Agreement between methods doesn't show that they're right.", "quantities": [{"quantity": "adsorption energy, in eV", "methods_and_checks": ["Plane-wave PAW DFT, with one adsorbate in a periodic slab's cell. A learned potential proposed the poses, r²SCAN+rVV10 relaxed the best, and the other functionals took its lowest structure, which they relaxed again on metals and left as it was elsewhere, so another form may be lower in them. Each value is for the lowest structure found in which the adsorbate stays whole, counted from the clean slab and the free adsorbate, and is negative for binding. A member that reacted in every start, or in effect in its lowest structure, is missing. Reactions weren't searched for and no barrier was calculated, so a member with no remark on a lower product may be only metastable too. Members can also differ in their cell, as each one's coverage shows, and unlike surfaces in their slab's thickness and in how fully they're ended."], "members": [{"member": "CH4", "note": "0.7 per nm²; no bond to the surface", "r²SCAN+rVV10": -0.32, "rev-vdW-DF2": -0.22, "RPBE-D3": -0.3, "HSE06-D3": -0.3, "ωB97M-V": -0.3}, {"member": "NH3", "note": "0.7 per nm²; N bonded to the surface's Zn at 2.04 Å, hydrogen-bonded", "r²SCAN+rVV10": -1.46, "rev-vdW-DF2": -1.35, "RPBE-D3": -1.39, "HSE06-D3": -1.4, "ωB97M-V": -1.41}, {"member": "H2O", "note": "0.7 per nm²; O bonded to the surface's Zn at 2.03 Å, hydrogen-bonded", "r²SCAN+rVV10": -1.28, "rev-vdW-DF2": -1.14, "RPBE-D3": -1.14, "HSE06-D3": -1.19, "ωB97M-V": -1.22}], "agreement": {"margin": 0.05, "all methods": {"on_each_member's_sign": {"agree": 3, "disagree": 0}, "on_each_pair's_order": {"agree": 3, "disagree": 0}}, "rev-vdW-DF2 against r²SCAN+rVV10": {"on_each_member's_sign": {"agree": 3, "disagree": 0}, "on_each_pair's_order": {"agree": 3, "disagree": 0}, "mean_difference": 0.117, "mean_absolute_difference_as_percent_of_the_mean_size": 11.4, "mean_absolute_difference_in_changes_between_members_as_percent_of_their_mean_size": 3.5}, "RPBE-D3 against r²SCAN+rVV10": {"on_each_member's_sign": {"agree": 3, "disagree": 0}, "on_each_pair's_order": {"agree": 3, "disagree": 0}, "mean_difference": 0.0767, "mean_absolute_difference_as_percent_of_the_mean_size": 7.5, "mean_absolute_difference_in_changes_between_members_as_percent_of_their_mean_size": 10.5}, "HSE06-D3 against r²SCAN+rVV10": {"on_each_member's_sign": {"agree": 3, "disagree": 0}, "on_each_pair's_order": {"agree": 3, "disagree": 0}, "mean_difference": 0.0567, "mean_absolute_difference_as_percent_of_the_mean_size": 5.6, "mean_absolute_difference_in_changes_between_members_as_percent_of_their_mean_size": 6.1}, "ωB97M-V against r²SCAN+rVV10": {"on_each_member's_sign": {"agree": 3, "disagree": 0}, "on_each_pair's_order": {"agree": 3, "disagree": 0}, "mean_difference": 0.0433, "mean_absolute_difference_as_percent_of_the_mean_size": 4.2, "mean_absolute_difference_in_changes_between_members_as_percent_of_their_mean_size": 3.5}}}]}